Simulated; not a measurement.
{"formula": "Cs6UO6", "space_group": "R-3", "property": "effective masses", "method": {"name": "r²SCAN+rVV10 without spin–orbit coupling or phonons, as the bare bands' conductivity masses, averaged over each edge's carriers at 300 K", "program": "The DFT code and BoltzTraP2 26.3.1"}, "notes": ["A carrier's mass is the harmonic mean over directions.", "The distance to the next band is the least at one k-point, among the states within 0.1 eV of the edge.", "A density-of-states mass gives the effective density of states at 300 K, and can lie under the conductivity mass where a band isn't parabolic.", "Values are capped at 50 mₑ. A heavier mass is only rough, and the interpolation's noise can make it far too light.", "In reality an actinide's 5f bands are much changed by spin–orbit coupling and by correlation, which are left out, so the figures for any edge that is made of them are only a rough guide.", "Coordinates of k are in the reciprocal axes of the conventional cell.", "The remaining notes are on the crystal's structure and ground state.", "Where empty 5f levels set the gap, that in r²SCAN+rVV10 can be far narrower than a hybrid functional's, and we haven't tested it against measurement.", "With spin–orbit coupling a gap in r²SCAN+rVV10 is usually too narrow, so it needn't be nearer the real one than the gap without."], "caution": "Some of these results are doubtful; see the notes after them.", "structure": {"cell": {"a": 10.618, "c": 9.677}, "sites": [["Cs", "18f", 0.0454, 0.2443, 0.6669], ["U", "3a", 0, 0, 0], ["O", "18f", 0.0292, 0.1752, 0.1251]], "relaxed_in": "r²SCAN+rVV10", "starting_structure": "a guess, made by putting other elements into another crystal's structure, and relaxing or resizing it with learned potentials"}, "values": {"electron_mass_mₑ": 44, "electron_masses_by_direction_mₑ": {"in the ab plane": 41, "along c": "over 50"}, "electron_density_of_states_mass_mₑ": 17, "effective_density_of_conduction_states_at_300_K_per_cm3": 1.7e+21, "conduction_bottom_at": "zone-boundary point k = (0, 1, 0.5)", "distance_to_the_next_conduction_band_eV": 0.13, "hole_mass_mₑ": 2.6, "hole_masses_by_direction_mₑ": {"in the ab plane": 2.8, "along c": 2.2}, "hole_density_of_states_mass_mₑ": 7.7, "effective_density_of_valence_states_at_300_K_per_cm3": 5.3e+20, "valence_top_at": "zone-boundary point k = (0.5, 0.5, 0)", "distance_to_the_next_valence_band_eV": 0.0}, "ground_state": {"method": "r²SCAN+rVV10", "program": "dft", "energy_above_hull_meV_per_atom": 0, "magnetic_order": "none"}, "notes_on_the_results": {"notes": ["Electrons, whose edge lies at the zone-boundary point k = (0, 1, 0.5): 41.1 mₑ in the ab plane and 51 along c, with a harmonic mean of 43.9. Their density-of-states mass, with all bands and valleys, is 16.6 mₑ. At the edge's own wavevector, the next band lies 0.63 eV higher. Among the states within 0.1 eV of the edge, that vertical distance falls to about 0.13 eV.", "HSE06 puts the conduction bottom at Γ, so the electrons' masses may differ from these."], "on_the_method": {"known_error": "We have no test on bands as narrow as its electrons', whose masses depend strongly on the functional, and whose real carriers often hop as small polarons."}}, "run_times": {"this_property": ["r²SCAN+rVV10 single point with band energies, 6 runs (13 atoms, 54 k-points): from 4 s (bands at 27 k-points) to 15 s (bands at 230 k-points) on 16 vCPUs, summing to 52 s.", "BoltzTraP2, band interpolation and Boltzmann transport (13 atoms, 8 bands, 510 irreducible k-points): 14 s on 4 vCPUs (Intel Xeon).", "Together these used 15 vCPU-minutes."]}}